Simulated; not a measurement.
{"subject": "Diffusion of the Al interstitial along the coincidence interface of Al-terminated θ-CuAl2(001) with O-terminated α-quartz SiO2(0001)", "series": ["Interstitials diffusing along the coincidence interface of Al-terminated θ-CuAl2(001) with O-terminated α-quartz SiO2(0001), in which the moving element changes", "Diffusion of the Al interstitial along interfaces of CuAl2 (θ phase), in which the liner or cap changes"], "method": "Plane-wave PAW r²SCAN, at a cutoff of 540 eV, with no spin–orbit coupling, zero-point energy, tunnelling or entropy. The periodic cell has 175 sites and one defect, 8.5 Å from its images. Its size is fixed, as are the atoms at its second interface, 12.2 Å away through the CuAl2 and 10.4 Å on the other side. The perfect crystal's cell has 96 sites, and meshes that are about as dense. A learned potential proposed the defect's forms and the hops between them, some of several atoms at once, from 4.5 Å into the CuAl2, where heights are negative, to 1.0 Å beyond the interface. An optimiser of ours then relaxed on r²SCAN's forces the forms that might be lowest, and the forms and saddles of the lowest routes, aiming at 0.03 eV/Å, on 4 k-points and with a Gaussian smearing of 0.25 eV. Those runs had no spin. Hops in which atoms pass from site to site in a ring round the cell, or that take an antisite about half its width from the rest of the defect, were left out. Each relaxed hop was traced from end to end, in steps that move no atom by more than about 1 Å, so a short one may have no points but its ends and its top. No frequencies were calculated. Each energy is a single point on 22 k-points, with a search for lower electronic states, extrapolated from a smearing of 0.15 eV. There the program solves a few k-points and interpolates to the rest, and the search's trials take a coarser mesh. The other methods are such single points on r²SCAN's deciding structures, on 22 k-points, scaled to their own volume of CuAl2: PBEsol (510 eV, lengths × 1.0011) and RPBE (510 eV, lengths × 1.0199). Lengths, charges and moments are r²SCAN's. A route is a chain of hops that carries the defect on without end, at least partly along the named direction, and its migration barrier is its highest point over that defect's lowest form. Forms with Al on the other element's site, beside an extra atom of that, were sought too, and a barrier counts from one if it's lowest. Hops to them weren't sought systematically, though any that turned up count, and that atom wasn't followed away. The clean interface has the crystal's composition, and a strongly bound defect may mean that a real one doesn't. Each migration barrier counts from the lowest state in its own cell, so where the interface binds the mover it can have a higher one than the crystal and still carry more.", "known_errors": "In random cases without a gap, a second search, twice as hard and on another potential, changed the easiest direction's value by 0.03 eV on average (2% of the mean value), and by over 0.1 eV in 4 of 32, and the other direction's by 0.02 eV on average (1% of the mean value), and by over 0.1 eV in 3 of 32. In tests, mostly of metals' grain boundaries, a new search in a cell of about twice the area changed the easiest direction's value by 0.15 eV on average (8% of the mean value), and by over 0.1 eV in 7 of 12, and the other direction's by 0.13 eV on average (6% of the mean value), and by over 0.1 eV in 3 of 11. One ordered boundary or interface at 0 K isn't a real one, which is more disordered and has many routes.", "lab_check": "This sort missed its lab check, of activation energies along wires' interfaces. Differences between liners or caps were off by 0.39 eV, or 128% of their measured size. Real liners and caps are often amorphous, and ours are crystals.", "clean_interface": {"method": "r²SCAN", "surface_cells_of_wire_and_partner": [3, 5], "angle_between_their_shortest_lattice_vectors_deg": 15.0, "wire_strain_percent": 0, "partner_principal_strains_percent": [3.5, -0.4], "wire_thickness_A": 12.2, "partner_thickness_A": 10.4, "wire_atoms_in_a_full_layer": 18, "wire_atoms_added_at_the_interface": 0, "wires_outer_layers": [{"atoms": 18, "spacing_from_the_partners_first_layer_A": 1.9}], "pairs_across_the_interface": {"Al-O": {"shortest_A": 1.76, "within_2.24_A": {"pairs_per_nm2": 16.7, "mean_A": 1.89}}, "Al-Si": {"shortest_A": 2.87}, "Cu-O": {"shortest_A": 3.07}, "Cu-Si": {"shortest_A": 4.09}}, "work_of_parting_one_layer_within_the_wire_J_m2": 2.42, "partner": "Every layer of it has distorted, by 0.38 to 1.07 Å.", "found_by": "learned potentials' searches over translations and the number of the wire's formula units, with the lowest forms relaxed in r²SCAN. The orientation and termination were chosen, and the interface was kept sharp."}, "doubts": ["Some of these results are doubtful; see the notes after them."], "in_the_perfect_crystal": [{"defect": "the Al interstitial", "searched": {"PET-MAD": {"starts": 116, "forms": 3, "paths": 292}, "r²SCAN": {"forms": 4, "paths": 1, "further_tops_looked_at": 4}}, "forms": [{"form": "A", "antisites": ["Al on Cu"], "atoms_between_sites": ["Cu"], "Al_atom_farthest_off_a_site": {"neighbours_A": {"Cu": [2.37, 2.39, 2.44], "Al": [2.65, 2.68, 2.69, 2.7, 2.71, 2.71, 2.74, 2.85]}, "next_atom_beyond_those_A": 4.1, "Voronoi_volume_A3": 13.2, "from_the_nearest_Al_site_A": 2.45}, "host_atoms_well_off_their_sites": 2, "over_the_lowest_form_eV": {"r²SCAN": 0.0}}, {"form": "B", "antisites": ["Al on Cu"], "atoms_between_sites": ["Cu"], "Al_atom_farthest_off_a_site": {"neighbours_A": {"Cu": [2.37, 2.4], "Al": [2.59, 2.64, 2.66, 2.66, 2.66, 2.68, 2.69, 2.69]}, "next_atom_beyond_those_A": 3.66, "Voronoi_volume_A3": 13.4, "from_the_nearest_Al_site_A": 2.54}, "host_atoms_well_off_their_sites": 2, "over_the_lowest_form_eV": {"r²SCAN": 0.32}}, {"form": "C", "antisites": ["Al on Cu"], "atoms_between_sites": ["Cu"], "Al_atom_farthest_off_a_site": {"neighbours_A": {"Cu": [2.37, 2.38], "Al": [2.65, 2.65, 2.66, 2.66, 2.67, 2.67, 2.68, 2.68]}, "next_atom_beyond_those_A": 4.15, "Voronoi_volume_A3": 13.3, "from_the_nearest_Al_site_A": 2.53}, "host_atoms_well_off_their_sites": 2, "over_the_lowest_form_eV": {"r²SCAN": 0.34}}, {"form": "D", "atoms_between_sites": ["Al", "Al", "Al"], "Al_atom_farthest_off_a_site": {"neighbours_A": {"Al": [2.42, 2.42, 2.47, 2.65, 2.65], "Cu": [2.63, 2.63, 2.63, 2.63]}, "next_atom_beyond_those_A": 3.32, "Voronoi_volume_A3": 14.3, "from_the_nearest_Al_site_A": 1.67}, "host_atoms_well_off_their_sites": 1, "over_the_lowest_form_eV": {"r²SCAN": 0.69}}], "main_hops": [{"hop": 1, "between_forms": ["D", "D"], "atoms_that_move_A": [["Al", 1.26], ["Al", 1.12]], "Al_at_the_top": {"neighbours_A": {"Al": [2.44, 2.46, 2.66, 2.71, 2.71], "Cu": [2.66, 2.66]}, "next_atom_beyond_those_A": 3.02, "Voronoi_volume_A3": 15.6}, "top_over_its_two_ends_eV": {"r²SCAN": [0.2, 0.2]}, "top_over_the_lowest_form_eV": {"r²SCAN": 0.89}}], "lowest_route_in_any_direction": {"hops_in_a_repeat": 2, "repeat_A": 6.0, "highest_hop": 1, "migration_barrier_eV": {"r²SCAN": 0.89, "PBEsol": 0.87, "RPBE": 0.72}}}], "at_the_interface": [{"defect": "the Al interstitial", "searched": {"PET-MAD": {"starts": 396, "forms": 139, "paths": 731}, "r²SCAN": {"forms": 24, "paths": 13, "further_tops_looked_at": 32}}, "forms": [{"form": "A", "atoms_between_sites": ["Al", "Al", "Al", "Al", "Al", "Al"], "Al_atom_farthest_off_a_site": {"height_A": 0.45, "neighbours_A": {"O": [1.84, 1.85, 1.96, 2.06]}, "next_atom_beyond_those_A": 2.55, "Voronoi_volume_A3": 10.2, "from_the_nearest_Al_site_A": 2.04}, "host_atoms_well_off_their_sites": 6, "over_the_lowest_form_eV": {"r²SCAN": 0.0}}, {"form": "B", "atoms_between_sites": ["Al", "Al"], "Al_atom_farthest_off_a_site": {"height_A": -1.15, "neighbours_A": {"O": [1.9]}, "next_atom_beyond_those_A": 2.58, "Voronoi_volume_A3": 14.7, "from_the_nearest_Al_site_A": 1.69}, "host_atoms_well_off_their_sites": 2, "over_the_lowest_form_eV": {"r²SCAN": 0.03}}, {"form": "C", "atoms_between_sites": ["Al", "Al"], "Al_atom_farthest_off_a_site": {"height_A": -1.16, "neighbours_A": {"O": [1.89]}, "next_atom_beyond_those_A": 2.54, "Voronoi_volume_A3": 14.7, "from_the_nearest_Al_site_A": 1.77}, "host_atoms_well_off_their_sites": 2, "over_the_lowest_form_eV": {"r²SCAN": 0.03}}, {"form": "D", "atoms_between_sites": ["Al", "Al", "Al", "Al", "Al", "Al"], "Al_atom_farthest_off_a_site": {"height_A": 0.47, "neighbours_A": {"O": [1.84, 1.84, 1.94, 2.05]}, "next_atom_beyond_those_A": 2.58, "Voronoi_volume_A3": 10.2, "from_the_nearest_Al_site_A": 2.04}, "host_atoms_well_off_their_sites": 6, "over_the_lowest_form_eV": {"r²SCAN": 0.04}}, {"form": "E", "atoms_between_sites": ["Al", "Al", "O"], "Al_atom_farthest_off_a_site": {"height_A": -1.17, "neighbours_A": {"O": [1.87]}, "next_atom_beyond_those_A": 2.5, "Voronoi_volume_A3": 14.5, "from_the_nearest_Al_site_A": 1.81}, "host_atoms_well_off_their_sites": 2, "over_the_lowest_form_eV": {"r²SCAN": 0.07}}, {"form": "F", "atoms_between_sites": ["Al", "Al", "Al"], "Al_atom_farthest_off_a_site": {"height_A": -1.11, "neighbours_A": {"O": [1.9]}, "next_atom_beyond_those_A": 2.57, "Voronoi_volume_A3": 14.8, "from_the_nearest_Al_site_A": 1.7}, "host_atoms_well_off_their_sites": 2, "over_the_lowest_form_eV": {"r²SCAN": 0.09}}, {"form": "G", "atoms_between_sites": ["Al", "Al", "O"], "Al_atom_farthest_off_a_site": {"height_A": -1.16, "neighbours_A": {"O": [1.87]}, "next_atom_beyond_those_A": 2.52, "Voronoi_volume_A3": 14.5, "from_the_nearest_Al_site_A": 1.75}, "host_atoms_well_off_their_sites": 2, "over_the_lowest_form_eV": {"r²SCAN": 0.12}}, {"form": "H", "atoms_between_sites": ["Al", "Al", "Al", "Al", "O", "O"], "Al_atom_farthest_off_a_site": {"height_A": -1.47, "neighbours_A": {"Cu": [2.36, 2.68], "Al": [2.55, 2.57, 2.67, 2.72, 2.76]}, "next_atom_beyond_those_A": 3.26, "Voronoi_volume_A3": 17.7, "from_the_nearest_Al_site_A": 1.55}, "host_atoms_well_off_their_sites": 4, "over_the_lowest_form_eV": {"r²SCAN": 0.16}}, {"form": "I", "atoms_between_sites": ["Al", "Al", "Al", "Al", "Al", "Al", "Al"], "Al_atom_farthest_off_a_site": {"height_A": 0.33, "neighbours_A": {"O": [1.86, 1.86, 1.88]}, "next_atom_beyond_those_A": 2.35, "Voronoi_volume_A3": 10.8, "from_the_nearest_Al_site_A": 1.86}, "host_atoms_well_off_their_sites": 6, "over_the_lowest_form_eV": {"r²SCAN": 0.19}}, {"form": "J", "atoms_between_sites": ["Al", "Al", "Al", "Al", "Al", "O"], "Al_atom_farthest_off_a_site": {"height_A": 0.14, "neighbours_A": {"O": [1.87, 1.89, 2.0]}, "next_atom_beyond_those_A": 2.37, "Voronoi_volume_A3": 11.9, "from_the_nearest_Al_site_A": 1.86}, "host_atoms_well_off_their_sites": 5, "over_the_lowest_form_eV": {"r²SCAN": 0.25}}, {"form": "K", "atoms_between_sites": ["Al", "Al", "O"], "Al_atom_farthest_off_a_site": {"height_A": -1.48, "neighbours_A": {"Cu": [2.35, 2.77], "Al": [2.46, 2.57, 2.68, 2.7, 2.74]}, "next_atom_beyond_those_A": 3.25, "Voronoi_volume_A3": 17.2, "from_the_nearest_Al_site_A": 1.54}, "host_atoms_well_off_their_sites": 3, "over_the_lowest_form_eV": {"r²SCAN": 0.29}}, {"form": "L", "atoms_between_sites": ["Al", "Al", "Al", "Al", "Al", "Al"], "Al_atom_farthest_off_a_site": {"height_A": 0.36, "neighbours_A": {"O": [1.84, 1.88, 1.9]}, "next_atom_beyond_those_A": 2.31, "Voronoi_volume_A3": 10.7, "from_the_nearest_Al_site_A": 1.94}, "host_atoms_well_off_their_sites": 6, "over_the_lowest_form_eV": {"r²SCAN": 0.35}}, {"form": "M", "atoms_between_sites": ["Al", "Al", "Al", "Al"], "Al_atom_farthest_off_a_site": {"height_A": 0.13, "neighbours_A": {"O": [1.86, 1.93, 2.08]}, "next_atom_beyond_those_A": 2.45, "Voronoi_volume_A3": 11.5, "from_the_nearest_Al_site_A": 1.79}, "host_atoms_well_off_their_sites": 4, "over_the_lowest_form_eV": {"r²SCAN": 0.45}}], "main_hops": [{"hop": 1, "between_forms": ["M", "J"], "atoms_that_move_A": [["Al", 1.91], ["Al", 0.84]], "Al_at_the_top": {"height_A": -1.48, "neighbours_A": {"Al": [2.44, 2.53, 2.64, 2.81, 2.93, 2.94], "Cu": [2.45], "O": [2.94]}, "next_atom_beyond_those_A": 3.14, "Voronoi_volume_A3": 17.4}, "top_over_its_two_ends_eV": {"r²SCAN": [0.03, 0.23]}, "top_over_the_lowest_form_eV": {"r²SCAN": 0.48}}, {"hop": 2, "between_forms": ["D", "L"], "atoms_that_move_A": [["Al", 1.68]], "Al_at_the_top": {"height_A": -0.7, "neighbours_A": {"O": [1.79]}, "next_atom_beyond_those_A": 2.2, "Voronoi_volume_A3": 15.6}, "top_over_its_two_ends_eV": {"r²SCAN": [0.52, 0.21]}, "top_over_the_lowest_form_eV": {"r²SCAN": 0.56}}, {"hop": 3, "between_forms": ["M", "B"], "atoms_that_move_A": [["Al", 1.85], ["Al", 1.19]], "Al_at_the_top": {"height_A": -0.11, "neighbours_A": {"O": [1.83, 1.87]}, "next_atom_beyond_those_A": 2.32, "Voronoi_volume_A3": 12.7}, "top_over_its_two_ends_eV": {"r²SCAN": [0.19, 0.61]}, "top_over_the_lowest_form_eV": {"r²SCAN": 0.64}}, {"hop": 4, "between_forms": ["L", "K"], "atoms_that_move_A": [["Al", 1.84], ["Al", 1.72], ["Al", 1.67], ["Al", 1.34]], "Al_at_the_top": {"height_A": -0.78, "neighbours_A": {"O": [1.8]}, "next_atom_beyond_those_A": 2.38, "Voronoi_volume_A3": 14.7}, "top_over_its_two_ends_eV": {"r²SCAN": [0.63, 0.69]}, "top_over_the_lowest_form_eV": {"r²SCAN": 0.98}}], "lowest_route_along_[010]": {"highest_hop": 4, "migration_barrier_eV": {"r²SCAN": 0.98, "PBEsol": 1.0, "RPBE": 1.02}}, "lowest_route_along_[-100]": {"highest_hop": 4, "migration_barrier_eV": {"r²SCAN": 0.98, "PBEsol": 1.0, "RPBE": 1.02}}}], "result": {"in the perfect crystal": {"migration_barrier_eV": {"r²SCAN": 0.89, "PBEsol": 0.87, "RPBE": 0.72}}, "along [010]": {"migration_barrier_eV": {"r²SCAN": 0.98, "PBEsol": 1.0, "RPBE": 1.02}}, "along [-100]": {"migration_barrier_eV": {"r²SCAN": 0.98, "PBEsol": 1.0, "RPBE": 1.02}}, "segregation_energy_eV_negative_if_bound": {"r²SCAN": -1.23, "PBEsol": -1.32, "RPBE": -1.08}, "easiest_top_over_the_lowest_state_in_the_perfect_crystal_eV": {"r²SCAN": -0.25, "PBEsol": -0.32, "RPBE": -0.06}, "easiest_direction_less_the_perfect_crystal_eV": {"r²SCAN": 0.09, "PBEsol": 0.13, "RPBE": 0.3}, "agreement": "The methods agree on the sign. In r²SCAN, PBEsol and RPBE the migration barrier is higher along the interface. They span 0.21 eV, or 70% of the largest.", "with_the_segregation_energy_counted": {"about": "That difference plus the segregation energy is the change in the activation energy of the flux that this defect carries, while it's dilute and in equilibrium with the perfect crystal. A strongly bound one soon fills its sites, and then gains less. Another defect may carry more.", "easiest_direction_less_the_perfect_crystal_eV": {"r²SCAN": -1.14, "PBEsol": -1.19, "RPBE": -0.78}, "agreement": "The methods agree on the sign. In r²SCAN, PBEsol and RPBE that flux has a lower activation energy along the interface. They span 0.41 eV, or 34% of the largest."}, "log10_rates": {"about": "The common logarithm of (kT/h) exp(−E/kT), per second, with that migration barrier as E. The prefactor is assumed, and entropies and correlation are left out, so it may be off by a few powers of ten. It's for a defect that is already there.", "at_100_C": {"easiest direction": {"r²SCAN": -0.3, "PBEsol": -0.6, "RPBE": -0.9, "spread": 0.6}, "perfect crystal": {"r²SCAN": 0.9, "PBEsol": 1.1, "RPBE": 3.2, "spread": 2.3}}, "at_400_C": {"easiest direction": {"r²SCAN": 5.8, "PBEsol": 5.7, "RPBE": 5.5, "spread": 0.3}, "perfect crystal": {"r²SCAN": 6.5, "PBEsol": 6.6, "RPBE": 7.8, "spread": 1.3}}}}, "structures": {"of": "the Al interstitial, at the interface, relaxed in r²SCAN", "cell_A": [[6.0007, 6.0007, 0.0], [-12.0015, 6.0007, 0.0], [0.117, 0.6609, 22.6178]], "interface_at_z_A": 11.31, "symbols": "Cu Cu Cu Cu Cu Cu Si Si Si Si Si O O O O O O O O O O Al Al Al Al Al Al Al Al Al Al Al Al Cu Cu Cu Cu Cu Cu Cu Cu Cu Cu Cu Cu Cu Cu Cu Cu Cu Cu Cu Cu Cu Cu Cu Cu O O O O O O O O O O Si Si Si Si Si O O O O O O O O O O Si Si Si Si Si O O O O O O O O O O Si Si Si Si Si O O O O O O O O O O Si Si Si Si Si O O O O O O O O O O Al Al Al Al Al Al Al Al Al Al Al Al Al Al Al Al Al Al Al Al Al Al Al Al Al Al Al Al Al Al Al Al Al Al Al Al Al Al Al Al Al Al Al Al Al Al Al Al Al", "lowest_form_A": [[-5.81, 2.96, 0.87], [-3.74, 4.12, 1.24], [-5.97, 8.11, 0.37], [-9.64, 8.01, 22.04], [0.27, 1.27, 0.82], [2.13, 6.31, 22.44], [-8.95, 5.58, 20.03], [0.97, 8.28, 19.82], [-7.19, 10.13, 20.23], [-3.84, 6.82, 20.08], [-0.74, 3.49, 20.2], [-2.27, 10.51, 21.09], [2.0, 7.92, 21.02], [-5.87, 10.19, 21.18], [-2.44, 6.66, 20.94], [0.51, 3.32, 21.2], [-0.46, 8.73, 20.32], [-8.46, 9.69, 21.11], [-5.09, 6.61, 21.02], [-2.03, 3.93, 21.16], [-10.15, 6.34, 20.8], [-5.55, 5.51, 0.09], [-1.92, 8.59, 21.19], [-2.03, 5.48, 22.26], [-4.16, 9.25, 1.24], [-5.25, 11.64, 22.08], [-7.88, 6.96, 1.01], [-7.92, 4.22, 0.27], [0.62, 3.66, 0.05], [-0.19, 6.17, 0.82], [4.25, 6.04, 0.82], [3.24, 3.54, 0.2], [-3.19, 2.9, 22.27], [-4.2, 6.74, 1.76], [-2.01, 7.81, 1.09], [-9.88, 5.68, 1.4], [-7.16, 9.66, 1.95], [1.93, 7.01, 1.82], [-1.16, 3.58, 1.75], [-7.11, 3.69, 4.2], [-4.16, 6.65, 4.34], [-7.18, 9.63, 4.4], [-10.23, 6.68, 4.12], [-1.16, 3.7, 4.27], [1.78, 6.7, 4.29], [-4.17, 6.7, 6.78], [-1.15, 9.68, 6.56], [-10.22, 6.61, 6.64], [-7.22, 9.65, 6.83], [1.85, 6.66, 6.72], [-1.17, 3.65, 6.73], [-1.04, 9.67, 8.88], [-4.21, 6.86, 9.33], [-7.25, 9.65, 9.35], [-10.2, 6.48, 9.08], [-1.24, 3.66, 9.22], [1.73, 6.68, 9.17], [-2.51, 9.49, 11.47], [2.48, 5.35, 12.11], [-6.37, 7.66, 12.45], [-2.7, 4.35, 12.03], [-11.82, 6.21, 11.89], [-5.11, 3.5, 11.69], [4.08, 7.68, 11.84], [-4.97, 9.68, 11.69], [-0.14, 5.0, 11.99], [-8.96, 7.72, 11.99], [-4.15, 4.1, 12.81], [-0.84, 0.92, 12.85], [-3.65, 9.48, 12.64], [1.13, 5.44, 12.95], [-7.82, 7.92, 13.09], [-3.54, 10.73, 13.65], [0.71, 6.91, 13.51], [-7.93, 9.45, 13.66], [-4.59, 5.55, 13.35], [-0.35, 2.46, 13.39], [-3.96, 3.1, 14.06], [4.88, 5.96, 14.13], [-3.54, 8.04, 13.33], [1.17, 4.41, 14.21], [-8.09, 6.9, 14.33], [-8.8, 5.56, 14.84], [1.17, 7.89, 14.72], [-7.38, 10.46, 14.77], [-3.96, 6.76, 14.23], [0.17, 3.28, 14.76], [-7.69, 4.56, 15.44], [2.12, 7.01, 15.65], [-6.12, 9.7, 15.47], [-2.6, 6.2, 14.94], [0.87, 2.27, 15.76], [-0.06, 8.51, 15.57], [3.54, 4.72, 15.94], [-5.02, 7.24, 15.32], [-1.16, 3.97, 15.34], [-9.88, 5.97, 15.97], [-0.84, 9.64, 16.44], [2.69, 5.88, 16.65], [-5.68, 8.35, 16.28], [-1.99, 5.18, 16.04], [-10.51, 7.2, 16.81], [-1.91, 8.96, 17.48], [1.46, 5.09, 17.36], [-6.88, 7.56, 17.03], [-3.19, 4.46, 16.83], [-11.72, 6.64, 17.72], [-5.79, 4.57, 17.24], [3.63, 6.74, 17.63], [-4.55, 8.81, 17.34], [-0.99, 6.0, 17.01], [-9.38, 7.92, 17.73], [-4.34, 4.63, 17.95], [4.92, 6.79, 18.58], [-3.31, 9.23, 18.24], [0.17, 5.72, 18.12], [-7.86, 7.81, 18.3], [-3.46, 10.76, 18.73], [0.72, 7.05, 18.79], [-7.2, 9.15, 18.94], [-4.03, 6.05, 18.68], [-1.09, 2.19, 19.35], [-4.25, 3.45, 19.01], [4.74, 5.64, 19.67], [-3.38, 8.39, 19.67], [-0.46, 4.71, 19.19], [-7.87, 6.65, 19.44], [-3.03, 8.54, 3.34], [-5.22, 4.76, 3.07], [-0.22, 7.69, 3.09], [-8.1, 5.71, 3.27], [2.71, 2.82, 3.15], [-5.07, 10.48, 3.36], [-6.14, 7.66, 3.1], [3.75, 5.59, 3.32], [-3.23, 2.82, 3.27], [0.8, 4.75, 3.01], [-0.34, 1.6, 3.16], [-2.24, 5.63, 2.87], [-6.19, 5.74, 5.48], [-2.1, 7.58, 5.57], [-3.18, 4.66, 5.49], [-5.15, 8.68, 5.58], [-6.26, 11.71, 5.5], [-8.2, 7.61, 5.45], [-3.23, 10.59, 5.48], [0.85, 2.67, 5.47], [-0.19, 5.66, 5.49], [-2.14, 1.63, 5.53], [2.73, 4.58, 5.59], [-5.11, 2.75, 5.46], [-3.2, 8.78, 7.88], [-5.03, 4.62, 7.82], [-0.24, 7.61, 7.74], [-8.05, 5.8, 7.66], [-9.25, 8.63, 7.88], [-5.2, 10.58, 7.9], [-6.18, 7.74, 8.02], [3.8, 5.63, 8.03], [-3.25, 2.73, 7.9], [0.86, 4.61, 7.93], [-0.28, 1.51, 7.86], [-2.1, 5.72, 7.82], [-6.33, 5.76, 9.9], [-2.12, 7.93, 10.3], [-0.3, 5.87, 10.26], [-5.79, 8.22, 10.88], [-5.62, 11.06, 10.61], [-8.45, 7.56, 10.32], [-8.73, 4.76, 10.11], [-11.0, 8.74, 9.93], [-1.11, 3.46, 11.76], [-2.93, 5.11, 10.3], [2.71, 4.67, 10.47], [0.62, 8.58, 10.22], [3.83, 7.48, 10.03]], "top_of_the_easiest_route_A": [[-5.81, 2.96, 0.87], [-3.74, 4.12, 1.24], [-5.97, 8.11, 0.37], [-9.64, 8.01, 22.04], [0.27, 1.27, 0.82], [2.13, 6.31, 22.44], [-8.95, 5.58, 20.03], [0.97, 8.28, 19.82], [-7.19, 10.13, 20.23], [-3.84, 6.82, 20.08], [-0.74, 3.49, 20.2], [-2.27, 10.51, 21.09], [2.0, 7.92, 21.02], [-5.87, 10.19, 21.18], [-2.44, 6.66, 20.94], [0.51, 3.32, 21.2], [-0.46, 8.73, 20.32], [-8.46, 9.69, 21.11], [-5.09, 6.61, 21.02], [-2.03, 3.93, 21.16], [-10.15, 6.34, 20.8], [-5.55, 5.51, 0.09], [-1.92, 8.59, 21.19], [-2.03, 5.48, 22.26], [-4.16, 9.25, 1.24], [-5.25, 11.64, 22.08], [-7.88, 6.96, 1.01], [-7.92, 4.22, 0.27], [0.62, 3.66, 0.05], [-0.19, 6.17, 0.82], [4.25, 6.04, 0.82], [3.24, 3.54, 0.2], [-3.19, 2.9, 22.27], [-4.16, 6.73, 1.74], [-2.0, 7.81, 1.07], [-9.87, 5.68, 1.4], [-7.13, 9.67, 1.92], [1.95, 7.01, 1.8], [-1.14, 3.56, 1.75], [-7.06, 3.65, 4.2], [-4.11, 6.61, 4.31], [-7.09, 9.61, 4.36], [-10.15, 6.67, 4.12], [-1.09, 3.67, 4.27], [1.86, 6.67, 4.27], [-4.1, 6.63, 6.76], [-1.06, 9.61, 6.56], [-10.1, 6.59, 6.61], [-7.08, 9.59, 6.75], [1.94, 6.63, 6.73], [-1.08, 3.62, 6.69], [-0.9, 9.57, 8.87], [-4.04, 6.8, 9.34], [-6.92, 9.58, 9.2], [-9.96, 6.39, 9.03], [-1.14, 3.78, 9.08], [1.88, 6.49, 9.18], [-2.41, 9.58, 11.6], [2.24, 5.98, 12.83], [-6.39, 7.78, 12.32], [-2.72, 4.32, 11.96], [-11.49, 6.55, 11.74], [-5.22, 4.02, 11.4], [4.18, 7.57, 12.09], [-4.91, 9.79, 11.68], [-0.09, 4.88, 12.13], [-8.9, 7.71, 11.7], [-4.21, 4.23, 12.66], [-0.54, 0.92, 12.93], [-3.63, 9.58, 12.69], [0.79, 5.55, 13.31], [-7.86, 7.95, 12.94], [-3.62, 10.78, 13.74], [0.07, 6.9, 13.9], [-8.15, 9.42, 13.57], [-4.54, 5.65, 13.33], [0.0, 2.16, 13.78], [-4.31, 3.02, 13.72], [5.19, 5.64, 13.83], [-3.59, 8.14, 13.4], [1.0, 4.46, 14.5], [-8.11, 6.89, 14.12], [-8.88, 5.7, 14.86], [0.93, 7.99, 14.74], [-7.44, 10.38, 14.64], [-3.94, 6.82, 14.27], [0.06, 3.26, 14.98], [-7.81, 4.78, 15.62], [2.04, 7.21, 15.61], [-6.27, 9.55, 15.41], [-2.61, 6.27, 14.98], [0.66, 2.54, 16.27], [-0.09, 8.79, 15.67], [3.53, 4.95, 15.72], [-5.06, 7.2, 15.36], [-1.41, 3.88, 15.25], [-9.98, 6.28, 15.88], [-0.95, 9.81, 16.57], [2.68, 6.04, 16.54], [-5.75, 8.3, 16.3], [-2.07, 5.15, 16.02], [-10.57, 7.32, 16.98], [-2.0, 8.98, 17.49], [1.53, 5.2, 17.32], [-6.95, 7.52, 17.04], [-3.35, 4.51, 16.76], [-11.69, 6.55, 17.86], [-5.93, 4.7, 17.44], [3.69, 6.83, 17.52], [-4.64, 8.86, 17.33], [-0.99, 5.88, 16.98], [-9.39, 7.95, 17.88], [-4.4, 4.66, 17.98], [4.89, 6.79, 18.59], [-3.4, 9.25, 18.25], [0.19, 5.7, 18.09], [-7.84, 7.8, 18.37], [-3.49, 10.78, 18.72], [0.68, 7.06, 18.78], [-7.14, 9.11, 18.97], [-4.0, 6.06, 18.68], [-1.11, 2.18, 19.38], [-4.25, 3.44, 19.0], [4.61, 5.62, 19.64], [-3.43, 8.4, 19.68], [-0.41, 4.68, 19.16], [-7.83, 6.62, 19.48], [-3.0, 8.53, 3.32], [-5.2, 4.74, 3.06], [-0.18, 7.65, 3.1], [-8.04, 5.68, 3.26], [2.78, 2.81, 3.17], [-5.01, 10.48, 3.36], [-6.11, 7.64, 3.07], [3.84, 5.6, 3.33], [-3.19, 2.8, 3.27], [0.85, 4.74, 2.98], [-0.26, 1.59, 3.16], [-2.2, 5.62, 2.86], [-6.11, 5.68, 5.48], [-2.03, 7.52, 5.54], [-3.13, 4.62, 5.47], [-5.06, 8.63, 5.53], [-6.17, 11.71, 5.5], [-8.08, 7.58, 5.43], [-3.14, 10.54, 5.47], [0.95, 2.65, 5.48], [-0.11, 5.66, 5.46], [-2.07, 1.62, 5.51], [2.84, 4.55, 5.59], [-5.03, 2.69, 5.46], [-3.04, 8.66, 7.91], [-4.9, 4.49, 7.79], [-0.14, 7.51, 7.74], [-7.92, 5.71, 7.62], [-9.12, 8.57, 7.89], [-5.01, 10.53, 7.79], [-6.04, 7.61, 7.96], [4.09, 5.74, 7.83], [-2.99, 2.54, 8.04], [0.98, 4.53, 7.82], [-0.0, 1.62, 8.0], [-2.1, 5.68, 7.8], [-5.88, 5.41, 10.19], [-1.93, 8.07, 10.46], [0.61, 4.49, 10.52], [-5.55, 8.23, 10.81], [-5.47, 11.13, 10.5], [-7.95, 7.33, 10.06], [-8.48, 4.75, 10.13], [-10.51, 7.96, 10.78], [-1.54, 3.14, 11.24], [-2.32, 5.55, 10.49], [3.04, 4.38, 9.95], [0.88, 8.59, 10.14], [2.71, 6.71, 11.34]]}, "notes_on_the_results": {"doubts": ["For the Al interstitial, at the interface: its highest hop along [010] moves 4 atoms at once, by 6.6 Å in all, in a cell only 8.5 Å wide, so its barrier may depend on that width.", "For the Al interstitial, at the interface: its highest hop along [-100] moves 4 atoms at once, by 6.6 Å in all, in a cell only 8.5 Å wide, so its barrier may depend on that width.", "For the Al interstitial, in the perfect crystal: its lowest form has an atom on another element's site, and might come apart."]}, "run_times": ["search for forms and paths on the learned potential PET-MAD, 2 runs (176 atoms): 4,373 to 10,543 s each on 16 vCPUs (AMD EPYC).", "r²SCAN relaxations of forms, paths and saddles in the DFT code, 52 runs (97 to 176 atoms): 261 to 3,889 s each on 8 vCPUs (AMD EPYC, AMD EPYC 9755, Intel Xeon).", "search for forms and paths on the learned potential PET-MAD, 15 runs (97 to 176 atoms): 2 to 1,956 s each on 8 vCPUs (AMD EPYC, Intel Xeon).", "r²SCAN single point, with a search for lower electronic states, in the DFT code, 12 runs (176 atoms): 410 to 992 s each on 16 vCPUs (AMD EPYC, Intel Xeon).", "r²SCAN single point, with a search for lower electronic states, in the DFT code, 5 runs (176 atoms): 36 to 46 s each on one H100.", "PBEsol stresses of the perfect crystal, for its lattice, in the DFT code (6 atoms): 51 s on 16 vCPUs (AMD EPYC).", "PBEsol single point, with a search for lower electronic states, in the DFT code, 2 runs (176 atoms): 351 to 454 s each on 16 vCPUs (AMD EPYC, Intel Xeon).", "PBEsol single point, with a search for lower electronic states, in the DFT code (176 atoms): 23 s on one H100.", "RPBE stresses of the perfect crystal, for its lattice, in the DFT code (6 atoms): 49 s on 16 vCPUs (AMD EPYC).", "RPBE single point, with a search for lower electronic states, in the DFT code, 2 runs (176 atoms): 388 to 507 s each on 16 vCPUs (Intel Xeon).", "RPBE single point, with a search for lower electronic states, in the DFT code (176 atoms): 22 s on one H100.", "r²SCAN single point, with a search for lower electronic states, in the DFT code (175 atoms): 35 s on one H200.", "PBEsol single point, with a search for lower electronic states, in the DFT code (175 atoms): 23 s on one H200.", "RPBE single point, with a search for lower electronic states, in the DFT code (175 atoms): 29 s on one H200.", "r²SCAN single point, with a search for lower electronic states, in the DFT code, 6 runs (96 to 97 atoms): 327 to 567 s each on 8 vCPUs (AMD EPYC, Intel Xeon).", "PBEsol single point, with a search for lower electronic states, in the DFT code, 3 runs (96 to 97 atoms): 251 to 347 s each on 8 vCPUs (AMD EPYC, Intel Xeon).", "RPBE single point, with a search for lower electronic states, in the DFT code, 3 runs (96 to 97 atoms): 215 to 564 s each on 8 vCPUs (AMD EPYC, Intel Xeon)."]}